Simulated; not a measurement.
{"material": "I4/mmm Hf₃Te₂(001) on Cmc2₁ K₂Se₃(010)", "family": "metals on semiconductors and insulators", "design": {"substrate": "K2Se3", "film": "Hf3Te2", "fit": 1}, "method": "One abrupt interface between two stoichiometric slabs in vacuum, at 0 K, with the film strained to the substrate. Indices are on the axes of each space group's standard setting. Each crystal was relaxed beforehand in r²SCAN+rVV10 in VASP. The learned potential PET-MAD ranked its faces and endings, and with D3 chose the arrangement, and but for magnetic metals and some other magnets set the film's thinning and inner displacements and each slab's far face, which DFT holds as they are. r²SCAN+rVV10 in our DFT code (PAW, 480 eV, dipole correction) relaxed up to 6 Å on each side of the interface, and the same atoms of each slab alone, for up to three pairs of endings. The values are those of the pair with the highest work of separation less the cost of its two cuts, which is the potential's less what the bare slabs gain in DFT. Band edges are those of the unstrained bulk crystals in HSE06, plus any spin–orbit shift from r²SCAN in VASP, lined up by the atoms' potentials in each slab's middle, and followed to the interface along any field there.", "check_against_measurements": {"summary": "The barriers were compared with published measurements on 249 pairs, whatever face was measured and with a pair's two barriers related by its measured gap, and were 0.45 eV off for electrons and 0.53 for holes (root mean square), with the largest misses on wide gaps. Their differences between two substrates under one metal beat predicting none, though for electrons only narrowly without the gaps of over 5 eV, but those between two metals on one substrate didn't: they were 0.44 eV off against 0.38, though 70% of those measured at 0.2 eV or more had the right sign. The works were compared with those of 62 pairs, mostly from liquid drops on ceramics or glass and then raised by 28% (the median by which the solid metals' calculated surface energies exceed their liquids' measured surface tensions), and were 0.76 J/m² too high on average, most of all on nitrides, SiC and diamond, and their differences were worse than predicting none (1.04 against 0.54 J/m²). The dipole is unchecked. Where two metals' barriers were calculated to differ by 0.65 eV or more, the measured difference was typically a third of that, so a ranking of metals is the calculation's, and may not hold in real contacts. The 25 electron barriers that were calculated at 0.6 eV or less, with 1.5 eV or more for holes, were 0.5 eV too low on average. About a fifth of the library was added after this comparison: most of its magnets, ordered alloys and semimetals, every crystal of over 24 atoms, and those with Pr, Nd or a noble gas. Eleven electron barriers with those metals, seven of them Cr's, were then 0.77 eV off, or 0.43 without Cr on BN, which was 2.2 eV too low. Three more were stopped unfinished.", "properties": {"electron barrier": {"bar": "missed, with an error in a change of substrate of 0.63 eV, against a bar of 0.40 and 1.31 for predicting no change", "least_change_taken_as_resolved": "0.65 eV"}, "hole barrier": {"bar": "missed, with an error in a change of substrate of 0.80 eV, against a bar of 0.40 and 1.71 for predicting no change", "least_change_taken_as_resolved": "0.8 eV"}}, "failed": {"a barrier's change between two metals on one substrate": "an error of 0.44 eV, against a bar of 0.40 and 0.38 for predicting no change", "work of separation": "an error in a change of 1.04 J/m², against a bar of 0.45 and 0.54 for predicting no change"}}, "warnings": ["Nothing tests how far the two crystals would react in time, or whether this interface could be grown. Other faces, endings or oxygen contents can give very different values."], "caution": "Some of these results are doubtful; see the notes after them.", "substrate": {"formula": "K2Se3", "space_group": "Cmc2_1", "lattice_lengths_A": [7.626, 10.361, 7.578], "face": "(010)", "cells_in_the_ending": 1, "outer_planes_before_relaxing": "K₂, Se₂ at 0.8 Å, Se at 1.3 Å, Se at 2.1 Å", "on_the_relaxed_bare_face": "each element's outermost atom lies at a depth of 0.0 Å for K and 0.5 Å for Se", "hse06_gap_eV": 1.48, "r2scan_rvv10_gap_without_spin_orbit_coupling_eV": 0.92, "spin_orbit_coupling_included": true, "bare_ionisation_energy_eV": 3.82, "bare_electron_affinity_eV": 2.34}, "film": {"formula": "Hf3Te2", "space_group": "I4/mmm", "lattice_lengths_A": [3.68, 3.68, 18.276], "face": "(001)", "cells_in_the_ending": 1, "outer_planes_before_relaxing": "Te, Hf at 1.3 Å", "on_the_relaxed_bare_face": "each element's outermost atom lies at a depth of 0.0 Å for Te and 1.3 Å for Hf", "note": "The lattice lengths are the unstrained crystal's, and the bare levels the strained film's.", "bare_work_function_eV": 4.16}, "fit": "4 cells of Hf₃Te₂(001) on 1 of K₂Se₃(010), with [100] along [001], in 57.8 Å² and 90 atoms; the film is strained by +3.6% and +3.0% in the plane and −1.9% along its normal", "values": {"electron_barrier_eV": 0.93, "hole_barrier_eV": 0.56, "work_of_separation_J_per_m2": 0.3, "shortest_distance_across_A": 3.62, "interface_dipole_eV": 0.9}, "standard_errors": {"work_of_separation_J_per_m2": 0.01, "electron_barrier_eV": 0.3, "hole_barrier_eV": 0.3, "interface_dipole_eV": 0.46, "shortest_distance_across_A": 0.11}, "definitions": {"electron_barrier_eV": "The substrate's conduction edge less the Fermi level.", "hole_barrier_eV": "The Fermi level less the substrate's valence edge.", "work_of_separation_J_per_m2": "The energy to part the interface into two relaxed slabs, with the film still strained.", "shortest_distance_across_A": "The shortest distance between an atom of the substrate and one of the film.", "interface_dipole_eV": "How far joining raises the film's levels against the substrate's, from where a common vacuum level puts them.", "standard_errors": "Rough allowances for tied endings, a field in a slab, charge in r²SCAN's bands or a semimetal's gap on the k-mesh. They aren't statistical, and leave out the method's own error."}, "search": ["the learned potential PET-MAD, with D3's dispersion, relaxed 32 placings of 2 pairs of endings, and has a work of separation of 0.31 J/m² for this one", "K₂Se₃ ends, before relaxing and in one cell of its face, in K₂, Se₂ at 0.8 Å, Se at 1.3 Å, Se at 2.1 Å", "Hf₃Te₂ ends, before relaxing and in one cell of its face, in Te, Hf at 1.3 Å"], "other_endings": ["in the same DFT with K₂Se₃ ending in Se, Se₂ at 0.5 Å, K₂ at 1.2 Å, which ranks 0.02 J/m² behind: electron barrier 0.33 eV, hole barrier 1.16 eV, dipole −0.01 eV and work of separation 0.32 J/m², with a bare ionisation energy of 5.33 eV for K₂Se₃ and Te–Se nearest across (its joined cell's furthest atom, of Se, moved 0.53 Å; less sure, for charge in r²SCAN's own bands and states deep in a bare slab's gap)", "another pair of endings ties with the first, in this ranking or in the potential's alone, so its values could have come first"], "bonding": "shortest distance across 3.62 Å (Te–K, the film's atom first); contacts within 1.17 times their covalent radii and 0.7 Å of both atoms' shortest: Te–K 6.9 per nm² at 3.62–3.65 Å", "structure": {"cell_A": [[7.578, 0.0, 0.0], [0.0, 7.626, 0.0], [0.0, 0.0, 56.0]], "symbols": "K K Se Se Se Se Se Se K K K K Se Se Se Se Se Se K K K K Se Se Se Se Se Se K K K K Se Se Se Se Se Se K K K K Se Se Se Se Se Se K K Te Hf Hf Hf Te Te Hf Hf Hf Te Te Hf Hf Hf Te Te Hf Hf Hf Te Te Hf Hf Hf Te Te Hf Hf Hf Te Te Hf Hf Hf Te Te Hf Hf Hf Te", "substrate_atoms": 50, "positions_from_the_learned_potential_A": [[0.16, 3.81, 7.2], [5.3, 7.62, 7.26], [2.67, 5.75, 7.77], [2.68, 1.89, 7.75], [1.3, 0.01, 8.26], [5.04, 3.81, 9.15], [6.44, 5.69, 9.66], [6.45, 1.94, 9.66], [1.74, 3.81, 10.35], [3.77, 0.0, 10.5], [0.02, 7.63, 12.2], [5.47, 3.81, 12.37], [2.66, 1.95, 12.99], [2.66, 5.68, 12.99], [1.25, 3.81, 13.52], [5.04, 0.0, 14.35], [6.44, 1.87, 14.88], [6.44, 5.76, 14.88], [1.68, 7.63, 15.5], [3.81, 3.81, 15.66], [0.02, 3.81, 17.38], [5.47, 0.0, 17.55], [2.66, 5.76, 18.17], [2.66, 1.87, 18.17], [1.25, 0.0, 18.7], [5.04, 3.81, 19.53], [6.44, 5.68, 20.06], [6.44, 1.95, 20.06], [1.68, 3.81, 20.68], [3.81, 0.0, 20.85], [0.02, 7.63, 22.56], [5.47, 3.81, 22.73], [2.66, 1.95, 23.35], [2.66, 5.68, 23.35], [1.25, 3.81, 23.88], [5.04, 0.0, 24.71], [6.44, 1.87, 25.24], [6.44, 5.76, 25.24], [1.68, 7.63, 25.86], [3.81, 3.81, 26.03], [7.58, 3.81, 27.76], [5.5, 7.62, 27.9], [2.66, 5.75, 28.56], [2.65, 1.86, 28.54], [1.25, 7.62, 29.06], [5.09, 3.8, 29.99], [6.48, 5.68, 30.43], [6.48, 1.93, 30.43], [1.57, 3.8, 30.99], [3.89, 7.62, 31.05], [6.66, 7.61, 48.8], [4.76, 1.89, 47.5], [6.65, 7.61, 45.86], [4.76, 1.89, 44.2], [6.65, 7.61, 42.92], [4.76, 1.89, 39.86], [6.65, 7.61, 38.58], [4.77, 1.9, 36.92], [6.64, 7.61, 35.27], [0.97, 5.73, 33.97], [2.87, 7.61, 48.8], [0.97, 1.89, 47.5], [2.86, 7.61, 45.86], [0.97, 1.89, 44.2], [2.86, 7.61, 42.92], [0.97, 1.89, 39.86], [2.86, 7.61, 38.58], [0.96, 1.89, 36.92], [2.88, 7.61, 35.31], [4.76, 5.69, 33.97], [6.66, 3.8, 48.8], [4.76, 5.7, 47.5], [6.65, 3.8, 45.86], [4.76, 5.71, 44.2], [6.65, 3.8, 42.92], [4.76, 5.71, 39.86], [6.65, 3.8, 38.58], [4.77, 5.7, 36.92], [6.66, 3.8, 35.27], [0.98, 1.87, 33.97], [2.87, 3.8, 48.8], [0.97, 5.7, 47.5], [2.86, 3.8, 45.86], [0.97, 5.71, 44.2], [2.86, 3.8, 42.92], [0.97, 5.71, 39.86], [2.86, 3.8, 38.58], [0.96, 5.71, 36.91], [2.85, 3.8, 35.3], [4.76, 1.91, 33.98]], "relaxed_positions_A": [[0.16, 3.81, 7.2], [5.3, 7.62, 7.26], [2.67, 5.75, 7.77], [2.68, 1.89, 7.75], [1.3, 0.01, 8.26], [5.04, 3.81, 9.15], [6.44, 5.69, 9.66], [6.45, 1.94, 9.66], [1.74, 3.81, 10.35], [3.77, 0.0, 10.5], [0.02, 7.63, 12.2], [5.47, 3.81, 12.37], [2.66, 1.95, 12.99], [2.66, 5.68, 12.99], [1.25, 3.81, 13.52], [5.04, 0.0, 14.35], [6.44, 1.87, 14.88], [6.44, 5.76, 14.88], [1.68, 7.63, 15.5], [3.81, 3.81, 15.66], [0.02, 3.81, 17.38], [5.47, 0.0, 17.55], [2.66, 5.76, 18.17], [2.66, 1.87, 18.17], [1.25, 0.0, 18.7], [5.04, 3.81, 19.53], [6.44, 5.68, 20.06], [6.44, 1.95, 20.06], [1.68, 3.81, 20.68], [3.81, 0.0, 20.85], [0.02, 7.63, 22.56], [5.47, 3.81, 22.73], [2.66, 1.95, 23.35], [2.66, 5.68, 23.35], [1.25, 3.81, 23.88], [5.04, 0.0, 24.71], [6.44, 1.87, 25.24], [6.44, 5.76, 25.24], [1.68, 7.63, 25.86], [3.81, 3.81, 26.03], [7.55, 3.81, 27.76], [5.5, 7.62, 27.9], [2.65, 5.75, 28.54], [2.65, 1.86, 28.54], [1.22, 7.62, 29.04], [5.07, 3.81, 30.03], [6.47, 5.69, 30.46], [6.47, 1.93, 30.46], [1.59, 3.81, 30.96], [3.85, 7.62, 31.02], [6.68, 7.61, 48.85], [4.78, 1.89, 47.56], [6.68, 7.61, 45.91], [4.78, 1.89, 44.26], [6.67, 7.61, 42.97], [4.78, 1.89, 39.92], [6.67, 7.61, 38.63], [4.78, 1.9, 36.94], [6.66, 7.61, 35.26], [0.99, 5.73, 33.97], [2.89, 7.61, 48.85], [0.99, 1.89, 47.56], [2.89, 7.61, 45.91], [0.99, 1.89, 44.26], [2.88, 7.61, 42.97], [0.99, 1.89, 39.92], [2.88, 7.61, 38.63], [0.98, 1.89, 36.94], [2.9, 7.61, 35.29], [4.79, 5.69, 33.97], [6.68, 3.8, 48.85], [4.78, 5.7, 47.56], [6.68, 3.8, 45.91], [4.78, 5.71, 44.26], [6.67, 3.8, 42.97], [4.78, 5.71, 39.92], [6.67, 3.8, 38.63], [4.78, 5.7, 36.94], [6.68, 3.8, 35.25], [0.99, 1.88, 33.97], [2.89, 3.8, 48.85], [0.99, 5.7, 47.56], [2.89, 3.8, 45.91], [0.99, 5.71, 44.26], [2.88, 3.8, 42.97], [0.99, 5.71, 39.92], [2.88, 3.8, 38.63], [0.98, 5.71, 36.94], [2.88, 3.8, 35.28], [4.79, 1.91, 33.97]], "largest_force_eV_per_A": 0.067}, "notes_on_the_results": {"known_limit": "Against measurements of liquid metals on crystals with a gap, this method's works of separation did worse than predicting no change. They are those of ideal, clean faces, and can be many times the measured ones, above all on diamond, SiC and nitrides. "}, "run_times": ["structure search with the learned potential PET-MAD and D3 (90 atoms): 152 s on 16 vCPUs (AMD EPYC).", "r²SCAN+rVV10 potentials and edges of a bulk crystal in our DFT code (10 atoms): 14 s on 16 vCPUs (AMD EPYC).", "HSE06 band edges of a bulk crystal in our DFT code (10 atoms): 18 s on 16 vCPUs (AMD EPYC).", "r²SCAN+rVV10 relaxation of a slab in our DFT code, 5 runs (40 to 90 atoms): 36 to 344 s each on 16 vCPUs (AMD EPYC).", "r²SCAN+rVV10 single point of a slab in our DFT code, 5 runs (40 to 90 atoms): 55 to 388 s each on 16 vCPUs (AMD EPYC)."]}